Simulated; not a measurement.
{"series": "Ordered monolayers: R–SH → RS* + H*; bare monoclinic ZrO₂(-111); 3.38 molecules per nm²", "what_changes": "the tail", "about": "These values are gathered from the members' own records, and the series may have further members that aren't given here. A pair of members is compared in the methods that have both. The methods disagree on it if two put it in opposite orders, each by more than any stated margin, and it's otherwise too close to tell if one is within that margin. Signs are counted likewise. A percentage is null where the mean size is within the margin. Agreement between methods doesn't show that they're right.", "quantities": [{"quantity": "the energy of the equation, per molecule, in eV", "methods_and_checks": ["Plane-wave PAW DFT in VASP 6.6.1, at 0 K with no vibrations. rev-vdW-DF2 relaxed the structures, and r²SCAN+rVV10, optB88-vdW and BEEF-vdW are single points on those. These calculations missed our marks against measured monolayers, as their changes of work function are off by 69 to 87%, mostly too negative, and their energies are unchecked. A second, harder search of 55 random layers found a packing over 0.1 eV lower for 3 of them, by up to 0.3 eV (16%). It moved their changes of work function, which depend strongly on the packing, by about 0.14 eV (12%) on average, and by up to 1.6 eV."], "members": [{"member": "R = 1H,1H,2H,2H-perfluorohexyl", "note": "Protons moved as it relaxed. In each cell the molecules have given 2 to the face, where by the equation they give 3. The values are of the relaxed structure.", "rev-vdW-DF2": -1.63, "r²SCAN+rVV10": -1.89, "optB88-vdW": -1.97, "BEEF-vdW": -1.32}, {"member": "R = pentafluorophenyl", "rev-vdW-DF2": -1.53, "r²SCAN+rVV10": -1.86, "optB88-vdW": -1.77, "BEEF-vdW": -1.07}, {"member": "R = 1H,1H,2H,2H-perfluorodecyl", "note": "Protons moved as it relaxed. In each cell the molecules have given 2 to the face, where by the equation they give 3. The values are of the relaxed structure.", "rev-vdW-DF2": -1.81, "r²SCAN+rVV10": -2.13, "optB88-vdW": -2.35, "BEEF-vdW": -1.65}], "agreement": {"margin": 0.1, "all methods": {"on_each_member's_sign": {"agree": 3, "disagree": 0}, "on_each_pair's_order": {"agree": 2, "disagree": 0, "too_close_to_tell": 1}}, "r²SCAN+rVV10 against rev-vdW-DF2": {"on_each_member's_sign": {"agree": 3, "disagree": 0}, "on_each_pair's_order": {"agree": 2, "disagree": 0, "too_close_to_tell": 1}, "mean_difference": -0.303, "mean_absolute_difference_as_percent_of_the_mean_size": 18.3, "mean_absolute_difference_in_changes_between_members_as_percent_of_their_mean_size": 25.0}, "optB88-vdW against rev-vdW-DF2": {"on_each_member's_sign": {"agree": 3, "disagree": 0}, "on_each_pair's_order": {"agree": 2, "disagree": 0, "too_close_to_tell": 1}, "mean_difference": -0.373, "mean_absolute_difference_as_percent_of_the_mean_size": 22.5, "mean_absolute_difference_in_changes_between_members_as_percent_of_their_mean_size": 107.1}, "BEEF-vdW against rev-vdW-DF2": {"on_each_member's_sign": {"agree": 3, "disagree": 0}, "on_each_pair's_order": {"agree": 2, "disagree": 0, "too_close_to_tell": 1}, "mean_difference": 0.31, "mean_absolute_difference_as_percent_of_the_mean_size": 18.7, "mean_absolute_difference_in_changes_between_members_as_percent_of_their_mean_size": 107.1}}}, {"quantity": "the change of work function, in eV", "methods_and_checks": ["Plane-wave PAW DFT in VASP 6.6.1, at 0 K with no vibrations. rev-vdW-DF2 relaxed the structures, and r²SCAN+rVV10, optB88-vdW and BEEF-vdW are single points on those. These calculations missed our marks against measured monolayers, as their changes of work function are off by 69 to 87%, mostly too negative, and their energies are unchecked. A second, harder search of 55 random layers found a packing over 0.1 eV lower for 3 of them, by up to 0.3 eV (16%). It moved their changes of work function, which depend strongly on the packing, by about 0.14 eV (12%) on average, and by up to 1.6 eV."], "members": [{"member": "R = 1H,1H,2H,2H-perfluorohexyl", "note": "Protons moved as it relaxed. In each cell the molecules have given 2 to the face, where by the equation they give 3. The values are of the relaxed structure.", "rev-vdW-DF2": 0.14, "r²SCAN+rVV10": 0.19, "optB88-vdW": 0.16, "BEEF-vdW": 0.23}, {"member": "R = pentafluorophenyl", "rev-vdW-DF2": 0.93, "r²SCAN+rVV10": 0.97, "optB88-vdW": 0.96, "BEEF-vdW": 1.06}, {"member": "R = 1H,1H,2H,2H-perfluorodecyl", "note": "Protons moved as it relaxed. In each cell the molecules have given 2 to the face, where by the equation they give 3. The values are of the relaxed structure.", "rev-vdW-DF2": 0.4, "r²SCAN+rVV10": 0.45, "optB88-vdW": 0.42, "BEEF-vdW": 0.49}], "agreement": {"margin": 0.3, "all methods": {"on_each_member's_sign": {"agree": 2, "disagree": 0, "too_close_to_tell": 1}, "on_each_pair's_order": {"agree": 2, "disagree": 0, "too_close_to_tell": 1}}, "r²SCAN+rVV10 against rev-vdW-DF2": {"on_each_member's_sign": {"agree": 2, "disagree": 0, "too_close_to_tell": 1}, "on_each_pair's_order": {"agree": 2, "disagree": 0, "too_close_to_tell": 1}, "mean_difference": 0.0467, "mean_absolute_difference_as_percent_of_the_mean_size": 9.5, "mean_absolute_difference_in_changes_between_members_as_percent_of_their_mean_size": 1.3}, "optB88-vdW against rev-vdW-DF2": {"on_each_member's_sign": {"agree": 2, "disagree": 0, "too_close_to_tell": 1}, "on_each_pair's_order": {"agree": 2, "disagree": 0, "too_close_to_tell": 1}, "mean_difference": 0.0233, "mean_absolute_difference_as_percent_of_the_mean_size": 4.8, "mean_absolute_difference_in_changes_between_members_as_percent_of_their_mean_size": 1.3}, "BEEF-vdW against rev-vdW-DF2": {"on_each_member's_sign": {"agree": 2, "disagree": 0, "too_close_to_tell": 1}, "on_each_pair's_order": {"agree": 2, "disagree": 0, "too_close_to_tell": 1}, "mean_difference": 0.103, "mean_absolute_difference_as_percent_of_the_mean_size": 21.1, "mean_absolute_difference_in_changes_between_members_as_percent_of_their_mean_size": 5.1}}}]}